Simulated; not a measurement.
{"subject": "Segregation of Cu to the (20-21)[1-210] symmetric tilt boundary of Ru (hcp)", "series": ["Guests at the (20-21)[1-210] symmetric tilt boundary of Ru (hcp), in which the guest changes", "Cu at the grain boundaries of Ru (hcp), in which the boundary changes", "Cu at the (20-21)[1-210] symmetric tilt boundary of hcp metals, in which the host changes"], "method": "Plane-wave PAW r²SCAN, at a cutoff of 450 eV, with no spin–orbit coupling, zero-point energy or entropy. The periodic cell has 132 sites and one guest for every 0.72 nm² of the boundary, 8.1 Å from its images. Its size is fixed, and its second boundary, whose atoms are held, is 12.5 Å away. The learned potential PET-MAD proposed forms at the boundary from 23 starts. r²SCAN relaxed 6 of those forms, mostly the likeliest to be lowest. The perfect crystal, in a cell of 96 sites, was searched likewise. The starts had the guest both on sites and in holes, and an atom that it replaces goes to the perfect crystal. A guest beside a vacancy wasn't tried, and a large one may lie lower there. Relaxations ran to 0.015 eV/Å, looser than the program's default, on 5 k-points with a Gaussian smearing of 0.25 eV. Each energy is a single point on 33 k-points, at a smearing of 0.15 eV, with a search for lower electronic states, extrapolated to no smearing. In those the program solves a few k-points and interpolates to the rest, which isn't its default, and the search's trials take a coarser mesh. The other cells' meshes are about as dense. The other methods are such single points on r²SCAN's lowest structures, scaled to their own volume of Ru: PBEsol (360 eV, lengths × 0.9954) and RPBE (360 eV, lengths × 1.0116). Neighbours are an element's atoms up to 1.25 times as far as its nearest. A segregation energy is a form's energy less that of the guest's lowest form in the perfect crystal, so a negative one means that the boundary binds it. Whether the guest would dissolve or precipitate isn't tested.", "known_errors": "In our tests on 14 cases in metals, twice the area moved the lowest segregation energy by 0.04 eV on average (6% of the mean size, and at most 0.20 eV), and the change in the work of separation by 0.05 eV on average (5% of the mean size, and at most 0.39 eV). Harder searches on other potentials found a form over 0.05 eV lower, in the bulk or at the boundary, in none of 40 random cases, and on the faces in 1 of 40.", "lab_check": "This sort missed its lab check, of segregation energies in metals. Differences between guests' enthalpies in one metal were off by 0.43 eV, or 139% of their measured size. The median of three of our higher-energy boundaries stood for a polycrystal. Ours is the lowest site's energy at 0 K, while a measurement is made hot, and averages over many sites.", "clean_boundary": {"method": "r²SCAN", "crystal": "hcp", "disorientation_deg": 30.73, "energy_J_m2": 1.03, "excess_volume_A": 0.12, "work_of_separation_J_m2": 5.5, "roomiest_hole_radius_A": 2.03, "roomiest_hole_radius_in_the_bulk_A": 1.89, "repeat_in_coincidence_cells": 1, "found_by": "A search of 1,447 trials on interatomic potentials, ranked by the learned PET-MAD, varied the grains' slide, the boundary's number of atoms and its repeat, at the crystal's composition. r²SCAN relaxed the lowest candidates, and this is the lowest of those that ended soundly, or the simplest that ties with it."}, "in_the_perfect_crystal": [{"form": "in place of Ru", "r²SCAN": {"site_without_the_guest": {"neighbours": "12 Ru at a mean 2.67 Å", "Voronoi_volume_A3": 13.5}, "guest_to_neighbours_A": {"Ru": [2.65, 2.65, 2.65, 2.65, 2.65, 2.65, 2.71, 2.71, 2.71, 2.71, 2.71, 2.71]}, "guest_Voronoi_volume_A3": 13.6, "largest_move_of_the_host_A": 0.02, "guest_Bader_charge_e": 0.07}}], "at_the_boundary": [{"form": "in place of Ru, on the plane (the roomiest site)", "such_places_per_nm2": 4.18, "r²SCAN": {"site_without_the_guest": {"neighbours": "12 Ru at a mean 2.73 Å", "Voronoi_volume_A3": 14.7}, "guest_to_neighbours_A": {"Ru": [2.68, 2.68, 2.69, 2.69, 2.73, 2.73, 2.77, 2.77, 2.81, 2.81, 2.81, 2.81]}, "guest_Voronoi_volume_A3": 14.9, "largest_move_of_the_host_A": 0.04, "guest_Bader_charge_e": 0.08}}, {"form": "in place of Ru, 1.2 Å from the plane", "such_places_per_nm2": 8.37, "r²SCAN": {"site_without_the_guest": {"neighbours": "10 Ru at a mean 2.62 Å", "Voronoi_volume_A3": 13.9}, "guest_to_neighbours_A": {"Ru": [2.42, 2.58, 2.58, 2.59, 2.59, 2.61, 2.62, 2.72, 2.72, 2.74]}, "guest_Voronoi_volume_A3": 13.8, "largest_move_of_the_host_A": 0.04, "guest_Bader_charge_e": 0.01}}, {"form": "in place of Ru, 1.3 Å from the plane", "such_places_per_nm2": 8.37, "r²SCAN": {"site_without_the_guest": {"neighbours": "11 Ru at a mean 2.65 Å", "Voronoi_volume_A3": 13.9}, "guest_to_neighbours_A": {"Ru": [2.63, 2.64, 2.64, 2.65, 2.65, 2.66, 2.66, 2.69, 2.69, 2.71, 2.71]}, "guest_Voronoi_volume_A3": 14.0, "largest_move_of_the_host_A": 0.02, "guest_Bader_charge_e": 0.05}}, {"form": "in place of Ru, 3.4 Å from the plane (the tightest site)", "such_places_per_nm2": 8.37, "r²SCAN": {"site_without_the_guest": {"neighbours": "12 Ru at a mean 2.66 Å", "Voronoi_volume_A3": 13.3}, "guest_to_neighbours_A": {"Ru": [2.61, 2.62, 2.63, 2.65, 2.65, 2.66, 2.66, 2.67, 2.67, 2.71, 2.73, 2.73]}, "guest_Voronoi_volume_A3": 13.4, "largest_move_of_the_host_A": 0.06, "guest_Bader_charge_e": 0.06}}, {"form": "in place of Ru, 2.2 Å from the plane", "such_places_per_nm2": 8.37, "r²SCAN": {"site_without_the_guest": {"neighbours": "12 Ru at a mean 2.67 Å", "Voronoi_volume_A3": 13.5}, "guest_to_neighbours_A": {"Ru": [2.62, 2.62, 2.65, 2.66, 2.66, 2.66, 2.66, 2.69, 2.69, 2.74, 2.74, 2.8]}, "guest_Voronoi_volume_A3": 13.6, "largest_move_of_the_host_A": 0.04, "guest_Bader_charge_e": 0.06}}, {"form": "in place of Ru, 2.4 Å from the plane", "such_places_per_nm2": 8.37, "r²SCAN": {"site_without_the_guest": {"neighbours": "12 Ru at a mean 2.69 Å", "Voronoi_volume_A3": 13.7}, "guest_to_neighbours_A": {"Ru": [2.6, 2.6, 2.62, 2.62, 2.67, 2.7, 2.73, 2.73, 2.74, 2.74, 2.81, 2.81]}, "guest_Voronoi_volume_A3": 13.8, "largest_move_of_the_host_A": 0.04, "guest_Bader_charge_e": 0.06}}], "cohesion": {"method": "The cell is parted at the weakest cut that was found for the clean boundary (others may be as weak) by 13 Å of vacuum, with a dipole correction, and relaxed. The change in the work of separation is the guest's energy on the faces less that in its lowest form at the boundary (Rice and Wang's measure), so a positive one strengthens it and a negative one embrittles it. This is ideal brittle parting, with no plasticity, and it matters only as far as the guest gathers there. r²SCAN relaxed 3 of the potential's forms on the faces.", "lab_check": "This sort passed its lab check, of the sign of a guest's effect on cohesion in metals. Most of those measurements are loose, and the size of the change is unchecked.", "doubts": ["Some of these results are doubtful; see the notes after them."], "with_the_guest_in_its_lowest_form_on_or_just_under_either_face": {"form": "in place of Ru, in the outermost plane of a face", "r²SCAN": {"site_without_the_guest": {"neighbours": "8 Ru at a mean 2.63 Å"}, "guest_to_neighbours_A": {"Ru": [2.6, 2.6, 2.6, 2.61, 2.66, 2.66, 2.72, 2.72]}, "largest_move_of_the_host_A": 0.06, "guest_Bader_charge_e": 0.0, "change_in_work_function_eV": -0.01, "segregation_energy_eV": -1.21}, "change_in_work_of_separation_eV_per_guest": {"r²SCAN": -0.63, "PBEsol": -0.72, "RPBE": -0.62}, "at_this_coverage": {"r²SCAN": {"J_m2": -0.14, "percent_of_the_clean_work": -2.6}}, "agreement": "The methods agree on the sign. In r²SCAN, PBEsol and RPBE it lowers the work of separation of the boundary. They span 0.10 eV, or 14% of the largest."}, "with_the_guest_left_where_that_cut_finds_it": {"form": "in place of Ru, in the outermost plane of a face", "r²SCAN": {"site_without_the_guest": {"neighbours": "8 Ru at a mean 2.63 Å"}, "guest_to_neighbours_A": {"Ru": [2.62, 2.63, 2.65, 2.65, 2.67, 2.67, 2.72, 2.72]}, "largest_move_of_the_host_A": 0.04, "guest_Bader_charge_e": 0.02, "change_in_work_function_eV": -0.04, "segregation_energy_eV": -1.13}, "change_in_work_of_separation_eV_per_guest": {"r²SCAN": -0.56, "PBEsol": -0.63, "RPBE": -0.55}, "at_this_coverage": {"r²SCAN": {"J_m2": -0.13, "percent_of_the_clean_work": -2.3}}, "agreement": "The methods agree on the sign. In r²SCAN, PBEsol and RPBE it lowers the work of this parting, which isn't the easiest. They span 0.08 eV, or 13% of the largest."}, "notes_on_the_results": {"doubts": ["In r²SCAN, on the faces, the cell without the guest is magnetic, which may be an artefact."]}}, "structure": {"about": "The lowest form at the boundary, relaxed in r²SCAN, in Å, from the guest outwards. The boundary is normal to z.", "cell": [[8.112, 0.0, 0.0], [-4.056, 8.84, 0.0], [0.0, 0.0, 25.071]], "atoms": "Cu 0.00 0.00 0.00; Ru -1.37 2.30 0.00; Ru 1.38 2.30 0.00; Ru 0.00 -2.44 -1.14; Ru 0.00 -2.44 1.14; Ru -2.73 0.02 0.00; Ru 2.73 0.02 0.00; Ru 0.01 1.68 -2.20; Ru 0.00 1.68 2.20; Ru -1.35 -0.57 -2.39; Ru -1.35 -0.57 2.39; Ru 1.36 -0.57 -2.39; Ru 1.36 -0.57 2.39; Ru -2.70 -2.43 -1.18; Ru -2.70 -2.43 1.18; Ru 2.70 -2.43 1.18; Ru 2.71 -2.43 -1.18; Ru -2.69 1.67 -2.20; Ru -2.70 1.67 2.20; Ru 2.70 1.67 2.20; Ru 2.70 1.67 -2.20; Ru 0.00 4.16 1.32; Ru 0.00 4.16 -1.32; Ru -4.05 2.30 0.00; Ru 4.06 -0.57 -2.37; Ru 4.06 -0.57 2.37; Ru -1.35 -3.05 -3.39; Ru -1.35 -3.05 3.39; Ru 1.36 -3.05 -3.39; Ru 1.35 -3.05 3.39; Ru 0.00 -1.19 -4.66; Ru -1.35 1.07 -4.49; Ru 0.00 -1.19 4.66; Ru 1.36 1.07 -4.49; Ru -1.35 1.07 4.49; Ru 1.36 1.07 4.49; Ru -2.70 4.16 1.33; Ru -2.70 4.16 -1.33; Ru -1.35 3.53 3.52; Ru -1.35 3.53 -3.52; Ru 1.35 3.53 -3.52; Ru 1.35 3.53 3.52; Ru -2.69 -1.18 -4.65; Ru -2.69 -1.18 4.65; Ru 2.70 -1.18 -4.65; Ru 2.70 -1.18 4.65; Ru 4.06 -3.04 -3.38; Ru 4.06 -3.04 3.38; Ru -4.05 1.07 -4.48; Ru -4.05 1.07 4.48; Ru -4.05 3.52 -3.52; Ru -4.05 3.52 3.52; Ru 0.00 2.91 -5.81; Ru 0.00 2.91 5.81; Ru 0.01 -3.67 -5.62; Ru 0.01 -3.67 5.62; Ru 0.01 0.45 -6.73; Ru 0.01 0.45 6.73; Ru -5.41 4.16 1.33; Ru -5.41 4.16 -1.33; Ru -2.70 2.91 -5.80; Ru -2.70 2.91 5.81; Ru 2.71 2.91 -5.80; Ru 2.71 2.91 5.81; Ru 2.71 -3.67 -5.61; Ru 2.71 -3.67 5.62; Ru -2.70 0.45 -6.73; Ru -2.70 0.45 6.73; Ru 2.71 0.45 -6.73; Ru 2.71 0.45 6.73; Ru -1.35 -1.81 -6.92; Ru -1.35 -1.81 6.92; Ru 1.35 -1.81 -6.92; Ru 1.36 -1.81 6.92; Ru 4.06 -1.81 -6.92; Ru 4.06 -1.81 6.92; Ru -1.35 2.29 -8.05; Ru -1.35 2.29 8.05; Ru 1.35 2.29 -8.05; Ru 1.36 2.29 8.05; Ru 5.42 -3.67 -5.61; Ru 5.41 -3.67 5.62; Ru -1.35 -4.30 -7.88; Ru -1.35 -4.30 7.88; Ru 1.36 -4.30 -7.88; Ru 1.36 -4.30 7.88; Ru -1.35 -0.17 -9.02; Ru 1.36 -0.17 -9.02; Ru -1.35 -0.16 9.02; Ru 1.36 -0.16 9.02; Ru -4.05 2.29 -8.05; Ru -4.05 2.29 8.05; Ru 0.00 -2.44 -9.15; Ru 0.00 -2.44 9.15; Ru -2.70 -2.45 -9.15; Ru -2.70 -2.44 9.15; Ru 2.71 -2.45 -9.15; Ru 2.71 -2.44 9.15; Ru 4.06 -4.30 -7.88; Ru 4.06 -4.30 7.88; Ru 4.06 -0.17 -9.02; Ru 4.06 -0.17 9.02; Ru 0.00 1.68 -10.33; Ru 0.00 1.68 10.33; Ru -2.70 1.69 -10.33; Ru 2.71 1.69 -10.33; Ru -2.70 1.69 10.33; Ru 2.71 1.69 10.33; Ru -1.35 3.93 -10.17; Ru -1.35 3.93 10.17; Ru 1.36 3.93 -10.17; Ru 1.36 3.93 10.17; Ru 0.01 -0.81 -11.20; Ru 0.01 -0.81 11.21; Ru -2.70 -0.81 -11.20; Ru -2.70 -0.81 11.21; Ru 2.71 -0.81 -11.20; Ru 2.71 -0.81 11.21; Ru -4.05 3.93 -10.17; Ru -4.05 3.93 10.17; Ru -1.35 -3.05 -11.36; Ru -1.35 -3.05 11.36; Ru 1.36 -3.05 -11.36; Ru 1.36 -3.05 11.36; Ru 4.06 -3.05 -11.36; Ru 4.06 -3.05 11.36; Ru -1.35 1.06 -12.53; Ru 1.36 1.06 -12.53; Ru 0.00 3.33 -12.53; Ru -4.05 1.06 -12.53; Ru -2.70 3.33 -12.53; Ru -5.40 3.33 -12.53"}, "run_times": ["relaxations with the learned potential PET-MAD, which propose the guest's sites, 3 runs (96 to 132 atoms): 66 to 236 s each on 16 vCPUs (AMD EPYC, Intel Xeon).", "r²SCAN relaxation, 11 runs (96 to 132 atoms): 79 to 560 s each on 8 vCPUs (AMD EPYC).", "r²SCAN single point, with a search for lower electronic states, in the DFT code, 2 runs (96 atoms): 659 to 863 s each on 8 vCPUs (AMD EPYC).", "PBEsol stresses of the perfect crystal, for its lattice, in the DFT code (2 atoms): 13 s on 16 vCPUs (AMD EPYC).", "PBEsol single point, with a search for lower electronic states, in the DFT code, 2 runs (96 atoms): 295 to 417 s each on 8 vCPUs (AMD EPYC).", "RPBE stresses of the perfect crystal, for its lattice, in the DFT code (2 atoms): 13 s on 16 vCPUs (AMD EPYC).", "RPBE single point, with a search for lower electronic states, in the DFT code, 2 runs (96 atoms): 255 to 420 s each on 8 vCPUs (AMD EPYC).", "r²SCAN single point, with a search for lower electronic states, in the DFT code, 7 runs (132 atoms): 989 to 1,541 s each on 16 vCPUs (AMD EPYC).", "PBEsol single point, with a search for lower electronic states, in the DFT code, 5 runs (132 atoms): 21 to 36 s each on one H200.", "RPBE single point, with a search for lower electronic states, in the DFT code, 5 runs (132 atoms): 25 to 42 s each on one H200.", "r²SCAN relaxation (132 atoms): 428 s on 16 vCPUs (AMD EPYC).", "r²SCAN relaxation, 4 runs (132 to 133 atoms): 16 to 23 s each on one H200.", "r²SCAN single point, with a search for lower electronic states, in the DFT code, in which at least one calculation stopped for want of memory (132 atoms): 4,248 s on 16 vCPUs (AMD EPYC).", "r²SCAN single point, with a search for lower electronic states, in the DFT code, 3 runs (132 atoms): 159 to 178 s each on one H200."]}